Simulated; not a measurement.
{"reaction": "TaF4I + HI → TaF3I2 + HF", "what": "Protolysis in the gas: the I of HI takes the place of F on Ta, and that leaves with its H.", "about": "One reaction of two uncharged molecules in the gas. The first is a precursor for atomic layer or chemical vapour deposition, a fragment of one or the product of its earlier exchanges, and the other a co-reactant, etchant, by-product or radical that it may meet. Such reactions run where doses overlap, and are only analogues of those on a surface. The reaction was listed by rule, so the same pair may react faster in another way, and its molecules may never have been made. Each is taken as a monomer, though some, such as BH3 and many of Al's, dimerise. Formulas show which atoms are joined, and no multiple bonds.", "method": {"program": "PySCF 2.15.1, in Gaussian basis sets with density fitting. Elements beyond Kr have scalar-relativistic core potentials, and lighter ones no relativity.", "search": "The learned potential OrbMol-v2 searched each molecule's shapes, conformers and spins. It sought the path from random guesses with the bonds half made, and by drawing the free molecules together, and followed each saddle down on both sides. Isomers of one complex are taken to interconvert freely.", "structures": "The lowest few forms of each molecule and the lowest path's saddles were relaxed in ωB97X-D3(BJ), in def2-TZVP with def2-SVP on C and H. So were that path's intermediates, and the reactants' complex and the deepest one where the potential binds them by over 34 kJ/mol, in one whole spin. That functional also gave the harmonic vibrations (by finite differences), the dipoles, the Mayer bond orders and the Hirshfeld charges, whose free atoms are spherical, spin-restricted Hartree–Fock ones.", "energies": "Single points on those structures in def2-TZVPD, with no counterpoise correction. ωB97M-V is the main method, and each molecule has the spin that is lowest in it. Open shells are unrestricted, and so is a singlet saddle, pair's complex or molecule with a partly filled d shell, where ωB97X-D3(BJ) finds that lower. Those states were tested for stability only in that functional, from which the others start. The d⁰ molecules of Cr, Ru and Os were tested too, unless a doubt says otherwise, but are taken as open shells only where all four functionals prefer that by 8 kJ/mol or more, since exact exchange favours it. Other singlet molecules are restricted and untested. r²SCAN has no exact exchange, and usually puts barriers too low. Spin–orbit coupling is left out, but for the levels of free O, OH and halogen atoms, which are from separate first-order PBE0 runs in our DFT code.", "CCSD(T)": "On restricted Hartree–Fock orbitals with a frozen core, in def2-TZVPP, plus MP2's change on going to def2-QZVPP. It isn't extrapolated to a complete basis. Transition metals' outer s and p shells, and the d shells of Ga to Br and In to I, are correlated in these valence bases with no counterpoise correction, which overbinds their saddles and complexes (by up to 26 kJ/mol, or 39%, in a few tests in MP2).", "thermal_terms": "Ideal gases at 1 bar, of rigid rotors with unscaled harmonic vibrations, each in one conformer. The entropy of modes under about 100 cm⁻¹ is damped by Grimme's formula. All the methods share these terms.", "rates": "Transition-state theory from the free reactants over each saddle, with Eckart's tunnelling. That is in series with their meeting, as hard spheres 5 Å across, and with the products' parting, by detailed balance with such a meeting (or for a single product, with its falling apart at kT/h). They're forward rates, in the limit of high pressure, with any complex in a steady state. An error of 10 kJ/mol changes one eightfold at 300 °C. The shared entropies' error can be tenfold too, and isn't in the spread."}, "known_errors": ["Against measurements on small molecules, ωB97M-V missed three of our five marks. Its reaction enthalpies are off by 7 kJ/mol on average (8%) in 27 cases with no transition metal, which passed, and by 20 (24%) in 14 with one, which missed. Its 16 rates of abstraction are off threefold on average, which passed. Its 12 other rates are off twentyfold, and their changes between like cases by 106%, which missed. The worst are its only two of transition metals: Ti(NMe2)4 with NH3 is ten million times too slow, for no known reason, and Fe(CO)4 with H2, which changes spin, 20,000 times too fast. Its 20 activation energies are off by 7 kJ/mol (42%), which missed. In that order CCSD(T), which lacks that Ti case, is off by 6%, 16%, elevenfold, eightfold and 21%. Four more cases have no calculated rate. Nearly all the rates are of silanes and germanes, and none is of Mo, W, Ru, Rh or Ir, nor of an exchange between centres, a silylation, an addition to an oxo or a transfer of O.", "In 47 random cases with a rate, most of them small, a separate search from other random starts gave one over ten times higher in 1 (2%), by 300,000 times, and over ten times lower in 2.", "DFT refines only the potential's lowest saddle for a stage, unless that fails. "], "molecules": {"TaF4I": {"spin": "singlet", "reacting_bonds": ["Ta–F 1.88 Å, order 1.04"], "charges_e": ["Ta +0.86"], "dipole_D": 1.41, "symmetry_number": 2}, "HI": {"spin": "singlet", "reacting_bonds": ["H–I 1.61 Å, order 0.99"], "dipole_D": 0.51, "symmetry_number": 1}, "TaF3I2": {"spin": "singlet", "reacting_bonds": ["Ta–I 2.61 Å, order 1.22"], "charges_e": ["Ta +0.70"], "dipole_D": 1.14, "symmetry_number": 2}, "HF": {"spin": "singlet", "reacting_bonds": ["H–F 0.93 Å, order 0.97"], "dipole_D": 1.9, "symmetry_number": 1}}, "reaction_enthalpy_at_298_K_kJ_mol": {"ωB97M-V": 52.3, "PW6B95-D3(BJ)": 40.7, "PBE0-D3(BJ)": 38.6, "r²SCAN-D4": 51.1, "CCSD(T)": 41.6, "range": "13.7 kJ/mol, 31% of their mean size", "signs": "agree"}, "of_which_zero_point_kJ_mol": 6.0, "reaction_entropy_at_298_K_J_mol_K": -6.3, "ωB97M-V_reaction_free_energy_at_1_bar_kJ_mol": {"100 °C": 54.9, "200 °C": 55.7, "300 °C": 56.6, "400 °C": 57.5}, "paths": [{"whole_spin": "singlet", "tries": 192, "path": "The lowest found. A lower one may exist.", "stages": [{"saddle_between": "the reactants' complex and the products' complex, by descents in DFT", "imaginary_mode_cm-1": "812i", "enthalpy_over_the_free_reactants_at_298_K_kJ_mol": {"ωB97M-V": 37.7, "PW6B95-D3(BJ)": 33.6, "PBE0-D3(BJ)": 27.0, "r²SCAN-D4": 23.1, "CCSD(T)": 31.9, "range": "14.6 kJ/mol, 48% of their mean size", "signs": "agree"}, "of_which_zero_point_kJ_mol": -0.4, "entropy_at_298_K_J_mol_K": -153.5, "parting": ["Ta–F 2.06 Å, order 0.59", "H–I 1.82 Å, order 0.60"], "forming": ["Ta–I 2.93 Å, order 0.50", "H–F 1.25 Å, order 0.33"], "charge_on_the_first_reactants_atoms_e": -0.09, "structure_Å": "Ta 0.00 0.00 0.00; F -0.43 1.85 -0.81; F -1.32 -0.62 -1.17; F 1.45 0.88 0.79; F 0.76 -1.67 0.21; I -1.57 0.17 2.08; I 1.52 0.42 -2.46; H 0.36 1.63 -1.75"}], "lowest_complexes_found": [{"what": "the reactants' complex", "enthalpy_over_the_free_reactants_at_298_K_kJ_mol": {"ωB97M-V": -20.7, "PW6B95-D3(BJ)": -22.0, "PBE0-D3(BJ)": -19.5, "r²SCAN-D4": -20.1, "range": "2.5 kJ/mol, 12% of their mean size", "signs": "agree"}, "entropy_at_298_K_J_mol_K": -130.9, "parting": ["Ta–F 1.88 Å, order 1.03", "H–I 1.61 Å, order 0.97"], "forming": ["Ta–I 3.08 Å, order 0.26", "H–F 2.86 Å, order 0.00"], "charge_on_the_first_reactants_atoms_e": -0.26}]}], "rates": {"°C": [100, 200, 300, 400], "log10_rate_constant_cm3_per_molecule_and_s": {"ωB97M-V": [-19.7, -18.5, -17.6, -17.0], "PW6B95-D3(BJ)": [-19.2, -18.0, -17.2, -16.6], "PBE0-D3(BJ)": [-18.2, -17.3, -16.6, -16.1], "r²SCAN-D4": [-17.8, -16.9, -16.3, -15.8], "CCSD(T)": [-18.9, -17.8, -17.1, -16.5], "range": [1.9, 1.6, 1.3, 1.2]}, "ωB97M-V_log10_chance_per_collision": [-10.1, -8.9, -8.0, -7.4], "ωB97M-V_limited_at_300_°C_by": "a saddle", "ωB97M-V_tunnelling_factor_at_the_highest_saddle": [1.0, 1.0, 1.0, 1.0]}, "run_times": ["search over shapes, conformers and spins, with the learned potential OrbMol-v2, 4 runs (2 to 6 atoms): 7 to 23 s each on 4 vCPUs (AMD EPYC, Intel Xeon).", "ωB97X-D3(BJ) relaxations and vibrations, and single points in four functionals, in PySCF, 2 runs (6 atoms): 387 to 1,135 s each on 8 vCPUs (AMD EPYC).", "ωB97X-D3(BJ) relaxations and vibrations, and single points in four functionals, in PySCF, 2 runs (2 atoms): 10 to 11 s each on 4 vCPUs (AMD EPYC).", "search for a reaction's path, with the learned potential OrbMol-v2, 2 runs (8 atoms): 129 to 256 s each on 16 vCPUs (AMD EPYC).", "ωB97X-D3(BJ) saddle search and vibrations, and single points in four functionals, in PySCF (8 atoms): 1,962 s on 8 vCPUs (Intel Xeon).", "ωB97X-D3(BJ) relaxation of a complex, its vibrations, and single points in four functionals, in PySCF (8 atoms): 1,337 s on 8 vCPUs (AMD EPYC).", "CCSD(T) in a triple-zeta basis, and MP2 in that and a quadruple-zeta one, in PySCF, 3 runs (6 to 8 atoms): 578 to 3,228 s each on 16 vCPUs (AMD EPYC, Intel Xeon).", "CCSD(T) in a triple-zeta basis, and MP2 in that and a quadruple-zeta one, in PySCF, 2 runs (2 atoms): 4 to 5 s each on 4 vCPUs (AMD EPYC)."]}